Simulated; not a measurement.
{"formula": "AgTeOF3", "space_group": "P4_2/n", "property": "orbital make-up of the electronic states", "method": {"name": "r²SCAN, with Löwdin's projections of the states", "program": "our DFT code", "known_error": "In our tests on 61 crystals, our DFT code and VASP agreed within 0.05 eV on a centre and 1 point on a share nine times in ten, but another choice of orbitals often changes a share by 10 to 60% of itself, and typically moves a centre by 0.1 eV, or by 0.3 for an early metal's d and 0.7 for a metal's p."}, "notes": ["Our DFT code projects the states on free atoms' orbitals, made orthogonal by Löwdin's method, and our own script averages over energy, so counts and shares are approximate.", "A shell's centre is the mean energy of the middle 80% of its filled states, over all its element's atoms, and its marks are the means around their 10% and 90% points. Its count includes its share of the bonds, so a formally empty shell has one too.", "What a shell has below the lowest energy that is counted, as in the 2s bands of N, O and F, is left out, so its count can be short.", "Energies are from the valence-band top, and states are counted down to −12 eV, or −17 for Te 5s. A shell may have gaps between its marks, so its centre is a mean and needn't be a level. Weight in a distant band can pull a mark far out, and the centre too.", "The shares of the highest filled and the lowest empty state are means over any states that are degenerate with them. Those within 0.3 eV can differ, since a flatter band nearby can outweigh that state.", "These states are calculated without spin–orbit coupling, which would split Te 5p.", "The remaining notes are on the crystal's structure and ground state.", "r²SCAN puts Cu's and Ag's filled d levels too high, so such a compound's gap is typically 1 to 2 eV too narrow, and can close."], "caution": "Some of these results are doubtful; see the notes after them.", "values": {"filled_shells": {"Ag 4d": {"electrons_per_atom": 10.0, "centre_eV": -0.99, "lower_mark_eV": -2.3, "upper_mark_eV": -0.5}, "Te 5s": {"electrons_per_atom": 1.5, "centre_eV": -8.87, "lower_mark_eV": -11.9, "upper_mark_eV": -1.6}, "Te 5p": {"electrons_per_atom": 1.7, "centre_eV": -5.34, "lower_mark_eV": -7.1, "upper_mark_eV": -1.5}, "O 2p": {"electrons_per_atom": 4.9, "centre_eV": -3.65, "lower_mark_eV": -7.2, "upper_mark_eV": -1.6}, "F 2p": {"electrons_per_atom": 5.6, "centre_eV": -4.38, "lower_mark_eV": -6.5, "upper_mark_eV": -2.5}}, "shares_within_0.3_eV_of_the_valence_band_top_percent": {"Ag 4d": 66, "O 2p": 21, "F 2p": 8, "Te 5p": 2, "Te 5s": 1, "the rest": 3}, "shares_within_0.3_eV_of_the_conduction_band_bottom_percent": {"Te 5p": 25, "F 2p": 8, "O 2p": 5, "Ag 4d": 1, "Te 5s": 1, "the rest": 61}, "shares_of_the_highest_filled_state_percent": {"Ag 4d": 62, "O 2p": 23, "F 2p": 8, "Te 5p": 2, "Te 5s": 2, "the rest": 2}, "shares_of_the_lowest_empty_state_percent": {"Te 5p": 37, "F 2p": 10, "O 2p": 4, "Ag 4d": 1, "the rest": 48}}, "structure": {"origin_choice": 2, "cell": {"a": 9.898, "c": 7.254}, "sites": [["Ag", "2a", 0.25, 0.25, 0.25], ["Ag", "2b", 0.25, 0.25, 0.75], ["Ag", "4c", 0, 0, 0], ["Te", "8g", 0.0942, 0.6224, 0.0432], ["O", "8g", 0.0043, 0.0319, 0.6649], ["F", "8g", 0.0103, 0.2345, 0.3761], ["F", "8g", 0.0779, 0.2516, 0.9795], ["F", "8g", 0.1105, 0.6892, 0.3061]], "relaxed_in": "r²SCAN", "starting_structure": "a guess, made by putting other elements into another crystal's structure, and relaxing or resizing it with learned potentials"}, "ground_state": {"method": "r²SCAN", "program": "our DFT code", "energy_above_hull_meV_per_atom": 0, "magnetic_order": "none"}, "notes_on_the_results": {"notes": ["The rest of the states lies in shells that aren't named, such as most elements' outer s, or in no orbital, as between the atoms. At the conduction-band bottom it is so large that the named shells are a poor description. Most metals' empty p shells aren't projected on, so their neighbours' counts and shares take in part of that weight."]}, "run_times": {"this_property": ["Our DFT code, r²SCAN single point with density of states (48 atoms, 36 k-points, 288-point k-mesh for the density of states): 90 s on 16 vCPUs (AMD EPYC)."]}}